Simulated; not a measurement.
{"series": "Pd in silicides, between the sites", "what_changes": "the host", "about": "These values are gathered from the members' own records, and the series may have further members that aren't given here. A pair of members is compared in the methods that have both. The methods disagree on it if two put it in opposite orders, each by more than any stated margin, and it's otherwise too close to tell if one is within that margin. Signs are counted likewise. A percentage is null where the mean size is within the margin. Agreement between methods doesn't show that they're right.", "quantities": [{"quantity": "the solution energy from the guest's element, in eV", "methods_and_checks": [{"for": ["C49 TiSi₂", "TiSi", "TiSi₂", "CoSi₂", "NiSi", "NiSi₂", "Ni₂Si", "Ni₃Si", "ZrSi₂", "NbSi₂", "MoSi₂", "Mo₃Si", "CsCl-type RuSi", "RhSi", "TaSi₂", "WSi₂", "IrSi"], "about": "Calculated in the DFT code at 0 K, at r²SCAN's structures, which began from a learned potential's search. The other methods are single points. These solution energies haven't been checked against measurements."}, {"for": ["VSi₂", "CoSi"], "about": "The other methods are single points. These solution energies haven't been checked against measurements."}], "members": [{"member": "C49 TiSi₂", "r²SCAN": 1.58, "PBEsol": 1.66, "RPBE": 1.48, "optB86b-vdW": 1.61}, {"member": "TiSi", "r²SCAN": 3.14, "PBEsol": 3.05, "RPBE": 2.94, "optB86b-vdW": 3.05}, {"member": "TiSi₂", "r²SCAN": 1.98, "PBEsol": 2.17, "RPBE": 1.98, "optB86b-vdW": 1.99}, {"member": "VSi₂"}, {"member": "CoSi"}, {"member": "CoSi₂", "note": "In its lowest form the guest has taken a host atom's site, and pushed that atom out.", "r²SCAN": -0.1, "PBEsol": -0.23, "RPBE": -0.01, "optB86b-vdW": 0.05}, {"member": "NiSi", "note": "In its lowest form the guest has taken a host atom's site, and pushed that atom out.", "r²SCAN": 0.79, "PBEsol": 0.77, "RPBE": 0.68, "optB86b-vdW": 0.73}, {"member": "NiSi₂", "note": "In its lowest form the guest has taken a host atom's site, and pushed that atom out.", "r²SCAN": 1.78, "PBEsol": 1.3, "RPBE": 1.36, "optB86b-vdW": 1.44}, {"member": "Ni₂Si", "note": "In its lowest form the guest has taken a host atom's site, and pushed that atom out.", "r²SCAN": 3.11, "PBEsol": 3.18, "RPBE": 2.68, "optB86b-vdW": 2.88}, {"member": "Ni₃Si", "note": "In its lowest form the guest has taken a host atom's site, and pushed that atom out.", "r²SCAN": 3.94, "PBEsol": 3.81, "RPBE": 3.32, "optB86b-vdW": 3.48}, {"member": "ZrSi₂", "r²SCAN": -0.23, "PBEsol": -0.16, "RPBE": -0.08, "optB86b-vdW": -0.04}, {"member": "NbSi₂", "r²SCAN": 2.62, "PBEsol": 2.66, "RPBE": 2.6, "optB86b-vdW": 2.55}, {"member": "MoSi₂", "note": "Its own record lists a doubt.", "r²SCAN": 4.12, "PBEsol": 4.02, "RPBE": 3.89, "optB86b-vdW": 3.79}, {"member": "Mo₃Si", "r²SCAN": 6.06, "PBEsol": 5.89, "RPBE": 5.56, "optB86b-vdW": 5.68}, {"member": "CsCl-type RuSi", "note": "In its lowest form the guest has taken a host atom's site, and pushed that atom out.", "r²SCAN": 7.53, "PBEsol": 7.46, "RPBE": 6.82, "optB86b-vdW": 6.87}, {"member": "RhSi", "note": "In its lowest form the guest has taken a host atom's site, and pushed that atom out.", "r²SCAN": 2.89, "PBEsol": 2.87, "RPBE": 2.61, "optB86b-vdW": 2.63}, {"member": "TaSi₂", "r²SCAN": 3.09, "PBEsol": 3.03, "RPBE": 2.94, "optB86b-vdW": 2.91}, {"member": "WSi₂", "note": "Its own record lists a doubt.", "r²SCAN": 4.45, "PBEsol": 4.24, "RPBE": 4.12, "optB86b-vdW": 4.04}, {"member": "IrSi", "note": "In its lowest form the guest has taken a host atom's site, and pushed that atom out.", "r²SCAN": 1.83, "PBEsol": 1.8, "RPBE": 1.6, "optB86b-vdW": 1.6}]}, {"quantity": "the migration barrier as an interstitial, along the easiest direction, in eV", "methods_and_checks": [{"for": ["C49 TiSi₂", "TiSi", "TiSi₂", "CoSi₂", "NiSi", "NiSi₂", "Ni₂Si", "Ni₃Si", "ZrSi₂", "NbSi₂", "MoSi₂", "Mo₃Si", "CsCl-type RuSi", "RhSi", "TaSi₂", "WSi₂", "IrSi"], "about": "Calculated in the DFT code at 0 K, at r²SCAN's structures, which began from a learned potential's search. The other methods are single points. Interstitials' barriers in compounds haven't been checked against measurements."}, {"for": ["VSi₂", "CoSi"], "about": "The other methods are single points. Interstitials' barriers in compounds haven't been checked against measurements."}], "members": [{"member": "C49 TiSi₂", "r²SCAN": 2.54, "PBEsol": 2.55, "RPBE": 2.36, "optB86b-vdW": 2.45}, {"member": "TiSi", "r²SCAN": 1.58, "PBEsol": 1.58, "RPBE": 1.48, "optB86b-vdW": 1.49}, {"member": "TiSi₂", "r²SCAN": 0.98, "PBEsol": 0.95, "RPBE": 0.88, "optB86b-vdW": 0.91}, {"member": "VSi₂"}, {"member": "CoSi"}, {"member": "CoSi₂", "note": "In its lowest form the guest has taken a host atom's site, and pushed that atom out. Its own record lists a doubt.", "r²SCAN": 2.89, "PBEsol": 2.86, "RPBE": 2.55, "optB86b-vdW": 2.66}, {"member": "NiSi", "note": "In its lowest form the guest has taken a host atom's site, and pushed that atom out.", "r²SCAN": 2.59, "PBEsol": 2.6, "RPBE": 2.34, "optB86b-vdW": 2.49}, {"member": "NiSi₂", "note": "In its lowest form the guest has taken a host atom's site, and pushed that atom out.", "r²SCAN": 1.59, "PBEsol": 1.56, "RPBE": 1.4, "optB86b-vdW": 1.44}, {"member": "Ni₂Si", "note": "In its lowest form the guest has taken a host atom's site, and pushed that atom out. Its own record lists a doubt.", "r²SCAN": 1.42, "PBEsol": 1.39, "RPBE": 1.24, "optB86b-vdW": 1.32}, {"member": "Ni₃Si", "note": "In its lowest form the guest has taken a host atom's site, and pushed that atom out.", "r²SCAN": 1.47, "PBEsol": 1.47, "RPBE": 1.21, "optB86b-vdW": 1.34}, {"member": "ZrSi₂", "r²SCAN": 2.45, "PBEsol": 2.42, "RPBE": 2.29, "optB86b-vdW": 2.41}, {"member": "NbSi₂", "r²SCAN": 1.34, "PBEsol": 1.28, "RPBE": 1.22, "optB86b-vdW": 1.28}, {"member": "MoSi₂", "note": "Its own record lists a doubt.", "r²SCAN": 3.01, "PBEsol": 3.04, "RPBE": 2.83, "optB86b-vdW": 2.92}, {"member": "Mo₃Si", "r²SCAN": 1.37, "PBEsol": 1.37, "RPBE": 1.35, "optB86b-vdW": 1.33}, {"member": "CsCl-type RuSi", "note": "In its lowest form the guest has taken a host atom's site, and pushed that atom out.", "r²SCAN": 0.54, "PBEsol": 0.44, "RPBE": 0.52, "optB86b-vdW": 0.57}, {"member": "RhSi", "note": "In its lowest form the guest has taken a host atom's site, and pushed that atom out.", "r²SCAN": 0.61, "PBEsol": 0.59, "RPBE": 0.62, "optB86b-vdW": 0.71}, {"member": "TaSi₂", "r²SCAN": 1.48, "PBEsol": 1.41, "RPBE": 1.35, "optB86b-vdW": 1.41}, {"member": "WSi₂", "note": "Its own record lists a doubt.", "r²SCAN": 3.31, "PBEsol": 3.33, "RPBE": 3.13, "optB86b-vdW": 3.21}, {"member": "IrSi", "note": "In its lowest form the guest has taken a host atom's site, and pushed that atom out.", "r²SCAN": 1.54, "PBEsol": 1.32, "RPBE": 1.51, "optB86b-vdW": 1.57}]}]}